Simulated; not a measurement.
{"title": "Diffusion of Ni through TiN, as an interstitial", "series": ["Guests in TiN, between the sites", "Ni in conducting nitrides, between the sites"], "method": "Plane-wave PAW DFT in our DFT code, in a neutral periodic cell of the ideal crystal, of fixed size, at 0 K, with no zero-point energy or spin–orbit coupling. The learned potential PET-OMat-S 1.0 proposed starting structures, and gives none of the values. r²SCAN relaxed them with quicker settings: a 2×2×2 k-mesh, a smearing of 0.2 eV, coarser grids, larger cores for a host's late metals, and plane waves that fade out around 390 eV. r²SCAN's energies are single points at those structures, on a 6×6×6 mesh (interpolated from a coarser one) with that cutoff at 510 eV and a search for lower electronic and magnetic states, and are extrapolated from a smearing of 0.1 eV to none. PBEsol, RPBE and optB86b-vdW gave single points on the coarse mesh, with spin only where r²SCAN has moments and with those structures stretched to each one's own lattice, and take r²SCAN's correction for the mesh. HSE06 did likewise at r²SCAN's lattice, for r²SCAN's lowest form and highest saddle alone, though a hybrid on so coarse a mesh is unreliable in a conductor.", "search": "The potential found 3 forms and tried 11 paths between them. r²SCAN then made 7 relaxations, screened the saddles that could matter by single points, and made 1 climbing-image elastic band, from bent starts. No saddle's vibrations were calculated. The search lets the guest push out a host atom that stays near, but adds no other defect to the ideal crystal. This is diffusion through the perfect lattice, while in a real film grain boundaries are often much faster.", "definitions": "The migration barrier is the highest saddle of the lowest path found on which the guest can travel without end, over the defect's lowest form. The highest saddle over the guest's own element is the solution energy plus the barrier. The guest comes from face-centred cubic Ni, whose atoms' moments, in μB, are 0.7 in r²SCAN, 0.6 in PBEsol, 0.7 in RPBE and 0.6 in optB86b-vdW. A relaxation volume is by how much the defect would swell a free crystal, and directions are on the conventional cell's three axes.", "known_errors": "Interstitials' barriers in compounds haven't been checked against measurements. In tests, a final mesh 1.6 times as dense moved 9 barriers by 0.01 eV on average (0.4% of their size, and 0.03 eV at most), and 21 vacancies' formation energies by 0.03 eV on average (1.4% of their size, and 0.13 eV at most). Cells of twice the size moved 14 barriers by 0.09 eV on average (3.0% of their size, and 0.39 eV at most), and 12 vacancies' formation energies by 0.07 eV on average (2.3% of their size, and 0.29 eV at most). VASP in our DFT code's place moved 7 barriers by 0.01 eV on average (0.3% of their size, and 0.02 eV at most), and 4 vacancies' formation energies by 0.01 eV on average (0.3% of their size, and 0.02 eV at most). The search can miss a lower path or form. Of 53 routes that a test searched again, twice as hard and with other potentials, 4 ended with a saddle or a resting form over 0.1 eV lower, and 2 with one that much higher, by up to 23% of the barrier. ", "host": {"name": "TiN", "structure": "rock salt", "space_group": "Fm-3m (225)", "r²SCAN lattice constants, Å": [4.232, 4.232, 4.232], "r²SCAN bulk modulus, GPa": 296, "supercell": "128 sites, at least 11.97 Å from their images", "formation energy, eV per atom": {"r²SCAN": -1.95, "PBEsol": -1.93, "RPBE": -1.52, "optB86b-vdW": -1.94}, "r²SCAN mean Bader charges, e": {"Ti": 1.83, "N": -1.83}, "r²SCAN chemical potentials, in eV from the pure elements'": {"Ti-rich (where N vacancies cost nothing)": {"Ti": -0.89, "N": -3.01}, "N-rich (where Ti vacancies cost nothing)": {"Ti": -3.11, "N": -0.8}}}, "values": {"migration barrier, eV": {"r²SCAN": 1.22, "PBEsol": 1.27, "RPBE": 1.1, "optB86b-vdW": 1.19, "HSE06": 1.1}, "solution energy, eV": {"r²SCAN": 6.12, "PBEsol": 6.07, "RPBE": 5.89, "optB86b-vdW": 6.04}, "highest saddle over the guest's own element, eV": {"r²SCAN": 7.34, "PBEsol": 7.35, "RPBE": 6.99, "optB86b-vdW": 7.22}, "directions": "That barrier is for travel in all three dimensions.", "agreement": "r²SCAN, PBEsol, RPBE and optB86b-vdW put the migration barrier from 1.10 to 1.27 eV, a spread of 14% of r²SCAN's value."}, "rates": {"about": "Each is log₁₀ of a rate in s⁻¹, as ν exp(−E/kT) with that functional's energy. ν is 4.6 THz, the frequency in a sine-shaped well of the limiting hop's r²SCAN height, length and mass. That leaves out the entropy and the number of equivalent hops, which can add two or more decades, and an error of 0.1 eV is 0.75 decades at 400 °C.", "one interstitial's passages over the highest saddle": {"100 °C": {"r²SCAN": -3.8, "PBEsol": -4.5, "RPBE": -2.2, "optB86b-vdW": -3.3}, "400 °C": {"r²SCAN": 3.5, "PBEsol": 3.1, "RPBE": 4.4, "optB86b-vdW": 3.8}, "800 °C": {"r²SCAN": 6.9, "PBEsol": 6.7, "RPBE": 7.5, "optB86b-vdW": 7.1}}}, "the lowest form, in r²SCAN": {"form": "The guest lies off the sites, 1.83 Å from the nearest.", "guest's nearest atoms' distances, Å": {"N": [1.92, 1.92, 1.92, 1.92], "Ti": [2.16, 2.16, 2.16, 2.16]}, "guest's Bader charge, e": 0.33, "guest's Bader volume, Å³": 7.8, "guest's moment, μB": 0.0, "relaxation volume, Å³": 15.6, "atoms around the guest (x y z from it, Å)": "N -1.11 1.11 1.11; N 1.11 1.11 -1.11; N 1.11 -1.11 1.11; N -1.11 -1.11 -1.11; Ti 1.25 1.24 1.25; Ti -1.25 1.24 -1.25; Ti 1.24 -1.25 -1.25; Ti -1.25 -1.25 1.24"}, "the highest saddle, in r²SCAN": {"on a hop in which": "the guest moves 2.12 Å", "guest's nearest atoms' distances, Å": {"N": [1.77, 1.77], "Ti": [2.03, 2.03]}, "guest's Bader charge, e": 0.13, "guest's Bader volume, Å³": 9.0, "guest's moment, μB": 0.0, "relaxation volume, Å³": 17.2, "atoms around the guest (x y z from it, Å)": "N 0.01 1.25 1.26; N -0.01 -1.26 -1.25; Ti 0.00 1.44 -1.44; Ti 0.00 -1.44 1.44; Ti -2.10 -1.06 -1.06; Ti 2.10 1.06 1.06; Ti 2.10 -1.06 -1.06; Ti -2.10 1.06 1.06; N 2.10 1.11 -1.11; N -2.10 1.11 -1.11; N 2.10 -1.11 1.11; N -2.10 -1.11 1.11; Ti 0.00 3.26 1.12; Ti 0.00 -1.12 -3.26; Ti 0.00 1.12 3.26; Ti 0.00 -3.26 -1.12; N 0.00 3.32 -1.06; N 0.00 1.06 -3.32; N 0.00 -1.06 3.32; N 0.00 -3.32 1.06"}, "path": {"about": "Energies here are r²SCAN's with the quicker settings, over form A, which is the lowest with the final ones. These hops can be repeated without end, and each round advances the guest by 1.5 Å along [0 1 1] on average.", "forms": {"A": {"energy, eV": 0.0, "form": "The guest lies off the sites, 1.83 Å from the nearest."}}, "hops": [{"from": "A", "to": "A", "in which": "the guest moves 2.12 Å", "top, eV": 1.18}]}, "run_times": ["r²SCAN relaxation of the perfect supercell, in our DFT code (128 atoms): 56 s on 16 vCPUs (AMD EPYC).", "r²SCAN single points at the full cutoff, on the fine mesh with a search for lower electronic states, and on the coarse mesh, in our DFT code, 3 runs (128 to 129 atoms): 344 to 597 s each on 32 vCPUs (AMD EPYC).", "single points in PBEsol, RPBE, optB86b-vdW, in our DFT code, 2 runs (128 to 129 atoms): 128 to 437 s each on 8 vCPUs (AMD EPYC).", "relaxations of a reference crystal or molecule in each functional, in our DFT code, 8 runs (1 to 2 atoms): 6 to 18 s each on 8 vCPUs (AMD EPYC).", "a search for forms and paths with the learned potential PET-OMat-S 1.0, which only proposes structures (129 atoms): 355 s on 8 vCPUs (AMD EPYC).", "a stretch of the search for the lowest path, which is many r²SCAN relaxations and elastic bands, in our DFT code (129 atoms): 972 s on 16 vCPUs (AMD EPYC).", "single points in HSE06, in our DFT code (129 atoms): 52 s on one H200."]}